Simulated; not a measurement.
{"subject": "Diffusion of P along the coincidence interface of Ir(111) with Si-terminated 3C-SiC(111)", "series": ["Solutes and the host's own atoms diffusing along the coincidence interface of Ir(111) with Si-terminated 3C-SiC(111), in which the moving element changes", "Diffusion of P along interfaces of Ir (fcc), in which the liner or cap changes"], "method": "Plane-wave PAW r²SCAN, at a cutoff of 570 eV, with no spin–orbit coupling, zero-point energy, tunnelling or entropy. The periodic cell has 144 sites and one defect, 9.4 Å from its images. Its size is fixed, as are the atoms at its second interface, 13.2 Å away through the Ir and 10.3 Å on the other side. The perfect crystal's cell has 108 sites, and meshes that are about as dense. A learned potential proposed the defect's forms and the hops between them, some of several atoms at once, from 4.5 Å into the Ir, where heights are negative, to 1.0 Å beyond the interface. The guest wasn't tried on the sites of the SiC or inside that, where it may lie lower. An optimiser of ours then relaxed on r²SCAN's forces the forms that might be lowest, and the forms and saddles of the lowest routes, aiming at 0.03 eV/Å, on 6 k-points and with a Gaussian smearing of 0.25 eV. Those runs had no spin. It passed by those of the host's hops that the potential, corrected by the case's DFT results, put about 0.3 eV or more under their route's top. For some lesser hop it found only a path that stays under the route's top, and no saddle. Hops in which atoms pass from site to site in a ring round the cell were left out. Each relaxed hop was traced from end to end, in steps that move no atom by more than about 1 Å, so a short one may have no points but its ends and its top. No frequencies were calculated. Each energy is a single point on 31 k-points, with a search for lower electronic states, extrapolated from a smearing of 0.15 eV. There the program solves a few k-points and interpolates to the rest, and the search's trials take a coarser mesh. The other methods are such single points on r²SCAN's deciding structures, on 31 k-points, scaled to their own volume of Ir: PBEsol (390 eV, lengths × 0.9959) and RPBE (390 eV, lengths × 1.011). Lengths, charges and moments are r²SCAN's. A route is a chain of hops that carries P on without end, at least partly along the named direction, and its migration barrier is its highest point over that defect's lowest form. A guest and its vacancy or extra atom travel together, within about half the cell's width, so routes on which they part are left out. Each activation energy counts from the lowest state in its own cell, so where the interface binds the mover it can have a higher one than the crystal and still carry more. An activation energy adds the cost of forming that defect from the lowest state of P in the same cell, with the host's atoms taken from or given to the perfect crystal.", "known_errors": "In random cases without a gap, a second search, twice as hard and on another potential, changed the easiest direction's value by 0.03 eV on average (2% of the mean value), and by over 0.1 eV in 4 of 32, and the other direction's by 0.02 eV on average (1% of the mean value), and by over 0.1 eV in 3 of 32. In tests, mostly of metals' grain boundaries, a new search in a cell of about twice the area changed the easiest direction's value by 0.15 eV on average (8% of the mean value), and by over 0.1 eV in 7 of 12, and the other direction's by 0.13 eV on average (6% of the mean value), and by over 0.1 eV in 3 of 11. One ordered boundary or interface at 0 K isn't a real one, which is more disordered and has many routes.", "lab_check": "This sort missed its lab check, of activation energies along wires' interfaces. Differences between liners or caps were off by 0.39 eV, or 128% of their measured size. Real liners and caps are often amorphous, and ours are crystals.", "clean_interface": {"method": "r²SCAN", "surface_cells_of_wire_and_partner": [4, 3], "angle_between_their_shortest_lattice_vectors_deg": 30.0, "wire_strain_percent": 0, "partner_principal_strains_percent": [1.9, 1.9], "wire_thickness_A": 13.2, "partner_thickness_A": 10.3, "wire_atoms_in_a_full_layer": 12, "wire_atoms_added_at_the_interface": 0, "wires_outer_layers": [{"atoms": 12, "spacing_from_the_partners_first_layer_A": 2.29}], "pairs_across_the_interface": {"Ir-C": {"shortest_A": 2.82}, "Ir-Si": {"shortest_A": 2.41, "within_3.02_A": {"pairs_per_nm2": 23.4, "mean_A": 2.69}}}, "work_of_separation_J_m2": 4.42, "work_of_parting_one_layer_within_the_wire_J_m2": 4.22, "found_by": "learned potentials' searches over translations and the number of the wire's atoms, with the lowest forms relaxed in r²SCAN. The orientation and termination were chosen, and the interface was kept sharp."}, "in_the_perfect_crystal": [{"defect": "P on a site", "searched": {"PET-MAD": {"starts": 5, "forms": 1}, "r²SCAN": {"forms": 1}}, "forms": [{"form": "A", "P": {"neighbours_A": {"Ir": [2.43, 2.43, 2.43, 2.44]}, "next_atom_beyond_those_A": 2.73, "Voronoi_volume_A3": 14.0, "from_the_nearest_Ir_site_A": 0.44, "Bader_charge_e": 0.17}, "over_the_lowest_form_eV": {"r²SCAN": 0.0}}], "lowest_form_over_the_lowest_state_of_P_here_eV": {"r²SCAN": 0.0, "PBEsol": 0.0, "RPBE": 0.0}}, {"defect": "P in place of Ir, with one Ir vacancy", "searched": {"PET-MAD": {"starts": 20, "forms": 5, "paths": 14}, "r²SCAN": {"forms": 1, "paths": 1}}, "forms": [{"form": "A", "P": {"neighbours_A": {"Ir": [2.29, 2.29, 2.29, 2.29]}, "next_atom_beyond_those_A": 3.05, "Voronoi_volume_A3": 16.6, "from_the_nearest_Ir_site_A": 1.36, "Bader_charge_e": 0.39}, "emptiest_Ir_site_before_it_was_emptied": {"neighbours_A": {"Ir": [2.72, 2.72, 2.72, 2.72, 2.72, 2.72, 2.72, 2.72, 2.72, 2.72, 2.72, 2.72]}, "next_atom_beyond_those_A": 3.84, "Voronoi_volume_A3": 14.2}, "nearest_atom_to_that_site_now_A": 1.36, "P_to_that_A": 1.36, "over_the_lowest_form_eV": {"r²SCAN": 0.0}}], "lowest_form_over_the_lowest_state_of_P_here_eV": {"r²SCAN": 0.58, "PBEsol": 1.0, "RPBE": 0.66}, "main_hops": [{"hop": 1, "between_forms": ["A", "A"], "atoms_that_move_A": [["Ir", 2.6], ["P", 1.36]], "P_at_the_top": {"neighbours_A": {"Ir": [2.22, 2.35, 2.35, 2.35, 2.35]}, "next_atom_beyond_those_A": 2.78, "Voronoi_volume_A3": 12.6, "Bader_charge_e": 0.3}, "top_over_its_two_ends_eV": {"r²SCAN": [1.55, 1.55]}, "top_over_the_lowest_form_eV": {"r²SCAN": 1.55}}], "lowest_route_in_any_direction": {"hops_in_a_repeat": 2, "repeat_A": 2.72, "highest_hop": 1, "migration_barrier_eV": {"r²SCAN": 1.55, "PBEsol": 1.59, "RPBE": 1.4}}}, {"defect": "P as an interstitial, or on a site beside an interstitial Ir atom", "not_calculated": "The learned potential put this defect's forms, and any routes that it found, over 1 eV above another's."}], "at_the_interface": [{"defect": "P on a site", "searched": {"PET-MAD": {"starts": 20, "forms": 4}, "r²SCAN": {"forms": 1}}, "forms": [{"form": "A", "P": {"height_A": -1.48, "neighbours_A": {"Ir": [2.43, 2.43, 2.43, 2.49, 2.49, 2.49]}, "next_atom_beyond_those_A": 2.89, "Voronoi_volume_A3": 14.1, "from_the_nearest_Ir_site_A": 0.33, "Bader_charge_e": 0.18}, "over_the_lowest_form_eV": {"r²SCAN": 0.0}}], "lowest_form_over_the_lowest_state_of_P_here_eV": {"r²SCAN": 0.0, "PBEsol": 0.0, "RPBE": 0.0}}, {"defect": "P in place of Ir, with one Ir vacancy", "searched": {"PET-MAD": {"starts": 96, "forms": 82, "paths": 409}, "r²SCAN": {"forms": 11, "paths": 10, "further_tops_looked_at": 11}}, "forms": [{"form": "A", "P": {"height_A": -1.56, "neighbours_A": {"Ir": [2.31, 2.4, 2.41, 2.42, 2.44]}, "next_atom_beyond_those_A": 2.86, "Voronoi_volume_A3": 15.0, "from_the_nearest_Ir_site_A": 0.41, "Bader_charge_e": 0.23}, "emptiest_Ir_site_before_it_was_emptied": {"height_A": -3.35, "neighbours_A": {"Ir": [2.69, 2.7, 2.7, 2.7, 2.7, 2.71, 2.71, 2.72, 2.73, 2.73, 2.73, 2.74]}, "next_atom_beyond_those_A": 3.8, "Voronoi_volume_A3": 14.2}, "nearest_atom_to_that_site_now_A": 2.4, "P_to_that_A": 2.4, "over_the_lowest_form_eV": {"r²SCAN": 0.0}}, {"form": "B", "P": {"height_A": -1.36, "neighbours_A": {"Ir": [2.27, 2.27, 2.33, 2.43, 2.47]}, "next_atom_beyond_those_A": 2.94, "Voronoi_volume_A3": 15.4, "from_the_nearest_Ir_site_A": 0.86, "Bader_charge_e": 0.28}, "emptiest_Ir_site_before_it_was_emptied": {"height_A": -1.14, "neighbours_A": {"Si": [2.41], "Ir": [2.67, 2.69, 2.72, 2.72, 2.72, 2.72, 2.73, 2.74, 2.77]}, "next_atom_beyond_those_A": 3.35, "Voronoi_volume_A3": 14.8}, "nearest_atom_to_that_site_now_A": 1.97, "P_to_that_A": 1.97, "over_the_lowest_form_eV": {"r²SCAN": 0.67}}, {"form": "C", "P": {"height_A": -1.45, "neighbours_A": {"Ir": [2.33, 2.33, 2.36, 2.39, 2.43]}, "next_atom_beyond_those_A": 2.7, "Voronoi_volume_A3": 14.3, "from_the_nearest_Ir_site_A": 0.47, "Bader_charge_e": 0.2}, "emptiest_Ir_site_before_it_was_emptied": {"height_A": -1.14, "neighbours_A": {"Si": [2.41], "Ir": [2.67, 2.69, 2.72, 2.72, 2.72, 2.72, 2.73, 2.74, 2.77]}, "next_atom_beyond_those_A": 3.35, "Voronoi_volume_A3": 14.8}, "nearest_atom_to_that_site_now_A": 2.14, "P_to_that_A": 2.78, "over_the_lowest_form_eV": {"r²SCAN": 0.69}}, {"form": "D", "P": {"height_A": -1.48, "neighbours_A": {"Ir": [2.32, 2.36, 2.39, 2.41, 2.44, 2.46, 2.69, 2.79], "Si": [2.98]}, "next_atom_beyond_those_A": 3.39, "Voronoi_volume_A3": 12.9, "from_the_nearest_Ir_site_A": 0.48, "Bader_charge_e": 0.16}, "emptiest_Ir_site_before_it_was_emptied": {"height_A": -1.14, "neighbours_A": {"Si": [2.41], "Ir": [2.67, 2.69, 2.72, 2.72, 2.72, 2.72, 2.73, 2.74, 2.77]}, "next_atom_beyond_those_A": 3.35, "Voronoi_volume_A3": 14.8}, "nearest_atom_to_that_site_now_A": 1.56, "P_to_that_A": 3.05, "host_atoms_well_off_their_sites": 1, "over_the_lowest_form_eV": {"r²SCAN": 1.94}}], "lowest_form_over_the_lowest_state_of_P_here_eV": {"r²SCAN": 0.86, "PBEsol": 1.14, "RPBE": 0.85}, "main_hops": [{"hop": 1, "between_forms": ["D", "B"], "atoms_that_move_A": [["P", 2.24], ["Ir", 1.44]], "P_at_the_top": {"height_A": -1.48, "neighbours_A": {"Ir": [2.32, 2.33, 2.34, 2.42, 2.45, 2.58, 2.67, 2.72], "Si": [2.9]}, "next_atom_beyond_those_A": 3.43, "Voronoi_volume_A3": 12.8, "Bader_charge_e": 0.18}, "top_over_its_two_ends_eV": {"r²SCAN": [0.03, 1.3]}, "top_over_the_lowest_form_eV": {"r²SCAN": 1.97}}, {"hop": 2, "between_forms": ["C", "D"], "atoms_that_move_A": [["Ir", 1.61]], "Ir_at_the_top": {"height_A": -0.95, "neighbours_A": {"Si": [2.37], "P": [2.44], "Ir": [2.6, 2.61, 2.75, 2.97], "C": [2.81]}, "next_atom_beyond_those_A": 3.01, "Voronoi_volume_A3": 17.4, "Bader_charge_e": -0.46}, "top_over_its_two_ends_eV": {"r²SCAN": [1.37, 0.13]}, "top_over_the_lowest_form_eV": {"r²SCAN": 2.07}}], "lowest_route_along_[-101]": {"hops_in_a_repeat": 10, "repeat_A": {"[-101]": 2.72, "[1-21]": 4.71}, "highest_hop": 2, "migration_barrier_eV": {"r²SCAN": 2.07, "PBEsol": 1.93, "RPBE": 1.9}}, "lowest_route_along_[1-21]": {"hops_in_a_repeat": 10, "repeat_A": {"[-101]": 2.72, "[1-21]": 4.71}, "highest_hop": 2, "migration_barrier_eV": {"r²SCAN": 2.07, "PBEsol": 1.93, "RPBE": 1.9}}}, {"defect": "P as an interstitial, or on a site beside an interstitial Ir atom", "searched": {"PET-MAD": {"starts": 130, "forms": 32, "paths": 489}, "r²SCAN": {"forms": 3, "paths": 1}}, "forms": [{"form": "A", "P": {"height_A": -2.11, "neighbours_A": {"Ir": [2.19, 2.19, 2.19, 2.22, 2.22, 2.23]}, "next_atom_beyond_those_A": 3.25, "Voronoi_volume_A3": 10.7, "from_the_nearest_Ir_site_A": 1.84, "Bader_charge_e": 0.71}, "over_the_lowest_form_eV": {"r²SCAN": 0.0}}, {"form": "B", "P": {"height_A": -2.04, "neighbours_A": {"Ir": [2.15, 2.16, 2.19, 2.22, 2.28, 2.46]}, "next_atom_beyond_those_A": 3.04, "Voronoi_volume_A3": 11.1, "from_the_nearest_Ir_site_A": 1.46, "Bader_charge_e": 0.59}, "host_atoms_well_off_their_sites": 1, "over_the_lowest_form_eV": {"r²SCAN": 0.19}}, {"form": "C", "P": {"height_A": -1.53, "neighbours_A": {"Ir": [2.14, 2.14, 2.14, 2.15]}, "next_atom_beyond_those_A": 3.04, "Voronoi_volume_A3": 13.1, "from_the_nearest_Ir_site_A": 1.61, "Bader_charge_e": 0.81}, "over_the_lowest_form_eV": {"r²SCAN": 1.17}}], "lowest_form_over_the_lowest_state_of_P_here_eV": {"r²SCAN": 1.71, "PBEsol": 1.91, "RPBE": 1.53}, "main_hops": [{"hop": 1, "between_forms": ["C", "B"], "atoms_that_move_A": [["P", 2.04], ["Ir", 0.96]], "P_at_the_top": {"height_A": -1.71, "neighbours_A": {"Ir": [2.08, 2.1, 2.1, 2.31, 2.51]}, "next_atom_beyond_those_A": 2.82, "Voronoi_volume_A3": 12.0, "Bader_charge_e": 0.85}, "top_over_its_two_ends_eV": {"r²SCAN": [0.27, 1.25]}, "top_over_the_lowest_form_eV": {"r²SCAN": 1.44}}], "lowest_route_along_[-101]": {"hops_in_a_repeat": 3, "repeat_A": {"[-101]": 5.44, "[1-21]": 0.0}, "highest_hop": 1, "migration_barrier_eV": {"r²SCAN": 1.44, "PBEsol": 1.51, "RPBE": 1.34}}, "lowest_route_along_[1-21]": {"hops_in_a_repeat": 3, "repeat_A": {"[-101]": 2.72, "[1-21]": 4.71}, "highest_hop": 1, "migration_barrier_eV": {"r²SCAN": 1.44, "PBEsol": 1.51, "RPBE": 1.34}}}], "result": {"in the perfect crystal": {"carried_in_r²SCAN_by": "P in place of Ir, with one Ir vacancy", "activation_energy_eV": {"r²SCAN": 2.13, "PBEsol": 2.59, "RPBE": 2.06}}, "along [-101]": {"carried_in_r²SCAN_by": "P in place of Ir, with one Ir vacancy", "activation_energy_eV": {"r²SCAN": 2.93, "PBEsol": 3.06, "RPBE": 2.75}}, "along [1-21]": {"carried_in_r²SCAN_by": "P in place of Ir, with one Ir vacancy", "activation_energy_eV": {"r²SCAN": 2.93, "PBEsol": 3.06, "RPBE": 2.75}}, "segregation_energy_eV_negative_if_bound": {"r²SCAN": -1.48, "PBEsol": -1.15, "RPBE": -1.28}, "easiest_top_over_the_lowest_state_in_the_perfect_crystal_eV": {"r²SCAN": 1.45, "PBEsol": 1.92, "RPBE": 1.47}, "easiest_direction_less_the_perfect_crystal_eV": {"r²SCAN": 0.8, "PBEsol": 0.48, "RPBE": 0.69}, "agreement": "The methods agree on the sign. In r²SCAN, PBEsol and RPBE the activation energy is higher along the interface. They span 0.32 eV, or 40% of the largest.", "with_the_segregation_energy_counted": {"about": "That difference plus the segregation energy is the change in the activation energy of the flux of P, while it's dilute and in equilibrium with the perfect crystal. A strongly bound one soon fills its sites, and then gains less.", "easiest_direction_less_the_perfect_crystal_eV": {"r²SCAN": -0.68, "PBEsol": -0.67, "RPBE": -0.59}, "agreement": "The methods agree on the sign. In r²SCAN, PBEsol and RPBE that flux has a lower activation energy along the interface. They span 0.09 eV, or 13% of the largest."}, "log10_rates": {"about": "The common logarithm of (kT/h) exp(−E/kT), per second, with that activation energy as E. The prefactor is assumed, and entropies and correlation are left out, so it may be off by a few powers of ten.", "at_100_C": {"easiest direction": {"r²SCAN": -26.7, "PBEsol": -28.4, "RPBE": -24.3, "spread": 4.1}, "perfect crystal": {"r²SCAN": -15.9, "PBEsol": -22.1, "RPBE": -14.9, "spread": 7.2}}, "at_400_C": {"easiest direction": {"r²SCAN": -8.8, "PBEsol": -9.8, "RPBE": -7.4, "spread": 2.4}, "perfect crystal": {"r²SCAN": -2.8, "PBEsol": -6.2, "RPBE": -2.3, "spread": 3.9}}}}, "structures": {"of": "P in place of Ir, with one Ir vacancy, at the interface, relaxed in r²SCAN", "cell_A": [[8.1561, 4.7089, 0.0], [-8.1561, 4.7089, 0.0], [0.0, 0.0, 23.4848]], "interface_at_z_A": 11.74, "symbols": "Si Si Si C C C Si Si Si C C C Si Si Si C C C Ir Ir Ir Ir Ir Ir Ir Ir Ir Ir Ir Ir Si Si Si C C C Si Si Si C C C Si Si Si C C C Si Si Si C C C Si Si Si C C C Si Si Si C C C Si Si Si C C C Si Si Si C C C Si Si Si C C C Ir Ir Ir Ir Ir Ir Ir Ir Ir Ir Ir Ir Ir Ir Ir Ir Ir Ir Ir Ir Ir Ir Ir Ir Ir Ir Ir Ir Ir Ir Ir Ir Ir Ir Ir Ir Ir Ir Ir Ir Ir Ir Ir Ir Ir Ir Ir Ir Ir Ir Ir Ir Ir Ir Ir Ir Ir Ir P", "lowest_form_A": [[2.73, 1.57, 20.45], [-2.7, 4.69, 20.45], [-0.01, 3.13, 20.45], [-1.8, 3.13, 20.97], [0.91, 1.56, 21.09], [0.91, 4.7, 21.06], [0.01, 6.28, 20.45], [-5.42, 9.4, 20.45], [-2.72, 7.84, 20.45], [-4.52, 7.84, 20.97], [-1.8, 6.27, 21.09], [-1.8, 9.41, 21.06], [5.45, 6.28, 20.45], [0.02, 9.4, 20.45], [2.71, 7.84, 20.45], [0.91, 7.84, 20.97], [3.63, 6.27, 21.09], [3.63, 9.41, 21.06], [0.9, 3.14, 23.01], [2.29, 0.78, 23.01], [4.99, 0.76, 23.01], [-1.8, 3.13, 23.06], [-1.82, 7.85, 23.01], [-0.43, 5.49, 23.01], [2.27, 5.46, 23.01], [-4.52, 7.84, 23.06], [3.62, 7.85, 23.01], [5.01, 5.49, 23.01], [7.7, 5.46, 23.01], [0.91, 7.84, 23.06], [2.77, 1.55, 12.93], [2.68, 4.63, 12.88], [-0.02, 3.15, 12.88], [-1.81, 3.13, 13.58], [0.91, 1.55, 13.47], [0.9, 4.68, 13.58], [0.91, 4.69, 15.44], [-1.81, 3.12, 15.44], [0.91, 1.56, 15.4], [-0.9, 1.56, 16.05], [-0.91, 4.7, 16.04], [1.81, 3.12, 16.05], [1.82, 3.12, 17.94], [-0.9, 1.56, 17.94], [-0.91, 4.7, 17.93], [-2.72, 4.7, 18.55], [0.01, 3.13, 18.55], [2.72, 1.55, 18.55], [0.08, 6.26, 12.88], [-0.02, 9.36, 12.92], [-2.76, 7.9, 12.89], [-4.53, 7.84, 13.6], [-1.81, 6.26, 13.4], [-1.82, 9.4, 13.6], [-1.81, 9.41, 15.46], [-4.53, 7.84, 15.45], [-1.81, 6.26, 15.39], [-3.61, 6.27, 16.05], [-3.63, 9.41, 16.05], [-0.91, 7.82, 16.05], [-0.9, 7.83, 17.94], [-3.61, 6.27, 17.94], [-3.63, 9.41, 17.94], [-5.44, 9.41, 18.56], [-2.7, 7.84, 18.55], [0.0, 6.26, 18.55], [5.5, 6.26, 12.9], [5.4, 9.34, 12.88], [2.68, 7.9, 12.89], [0.9, 7.83, 13.59], [3.62, 6.26, 13.42], [3.63, 9.4, 13.6], [3.63, 9.4, 15.46], [0.91, 7.83, 15.45], [3.63, 6.26, 15.4], [1.82, 6.26, 16.05], [1.81, 9.41, 16.06], [4.53, 7.82, 16.05], [4.53, 7.83, 17.94], [1.82, 6.26, 17.94], [1.81, 9.41, 17.94], [-0.0, 9.41, 18.55], [2.73, 7.84, 18.55], [5.44, 6.26, 18.56], [2.27, 2.34, 1.74], [0.91, 4.7, 1.68], [-1.81, 4.71, 1.74], [-0.43, 2.34, 1.75], [3.64, 1.56, 3.94], [2.27, 3.91, 3.94], [-0.44, 3.92, 3.93], [0.92, 1.57, 3.96], [5.0, 0.78, 6.18], [-1.78, 3.12, 6.2], [0.9, 3.13, 6.18], [2.27, 0.78, 6.16], [-1.75, 4.67, 8.39], [2.24, 2.38, 8.33], [0.9, 4.68, 8.37], [-0.26, 3.48, 10.51], [3.33, 1.54, 10.62], [2.35, 4.03, 10.57], [-0.45, 7.05, 1.76], [-1.81, 9.41, 1.68], [-4.53, 9.42, 1.75], [-3.15, 7.05, 1.74], [0.92, 6.27, 3.94], [-0.45, 8.63, 3.94], [-3.16, 8.63, 3.94], [-1.8, 6.27, 3.97], [2.28, 5.48, 6.16], [-4.5, 7.85, 6.16], [-1.78, 7.84, 6.18], [-0.44, 5.47, 6.18], [-4.49, 9.41, 8.36], [-3.17, 7.03, 8.4], [-0.45, 7.1, 8.41], [-1.79, 9.44, 8.37], [-3.12, 8.53, 10.59], [-1.78, 6.27, 10.58], [0.83, 6.27, 10.59], [-0.32, 8.91, 10.59], [4.99, 7.04, 1.74], [3.64, 9.4, 1.69], [0.91, 9.42, 1.74], [2.29, 7.05, 1.74], [6.36, 6.27, 3.93], [5.0, 8.62, 3.94], [2.28, 8.63, 3.93], [3.64, 6.28, 3.97], [7.71, 5.52, 6.17], [0.92, 7.82, 6.17], [3.65, 7.85, 6.16], [5.02, 5.5, 6.16], [0.92, 9.44, 8.32], [2.28, 7.02, 8.36], [5.02, 7.08, 8.36], [3.63, 9.42, 8.37], [2.34, 8.49, 10.59], [3.63, 6.27, 10.54], [6.21, 6.27, 10.61], [5.06, 8.7, 10.57], [0.95, 1.53, 10.18]], "top_of_the_easiest_route_A": [[2.73, 1.57, 20.45], [-2.7, 4.69, 20.45], [-0.01, 3.13, 20.45], [-1.8, 3.13, 20.97], [0.91, 1.56, 21.09], [0.91, 4.7, 21.06], [0.01, 6.28, 20.45], [-5.42, 9.4, 20.45], [-2.72, 7.84, 20.45], [-4.52, 7.84, 20.97], [-1.8, 6.27, 21.09], [-1.8, 9.41, 21.06], [5.45, 6.28, 20.45], [0.02, 9.4, 20.45], [2.71, 7.84, 20.45], [0.91, 7.84, 20.97], [3.63, 6.27, 21.09], [3.63, 9.41, 21.06], [0.9, 3.14, 23.01], [2.29, 0.78, 23.01], [4.99, 0.76, 23.01], [-1.8, 3.13, 23.06], [-1.82, 7.85, 23.01], [-0.43, 5.49, 23.01], [2.27, 5.46, 23.01], [-4.52, 7.84, 23.06], [3.62, 7.85, 23.01], [5.01, 5.49, 23.01], [7.7, 5.46, 23.01], [0.91, 7.84, 23.06], [2.84, 1.53, 12.89], [2.72, 4.61, 12.89], [0.08, 3.06, 12.98], [-1.75, 3.13, 13.51], [1.0, 1.48, 13.52], [0.92, 4.66, 13.55], [0.93, 4.68, 15.44], [-1.78, 3.12, 15.43], [0.96, 1.53, 15.43], [-0.87, 1.56, 16.04], [-0.89, 4.7, 16.03], [1.84, 3.11, 16.05], [1.83, 3.12, 17.94], [-0.88, 1.56, 17.93], [-0.89, 4.7, 17.93], [-2.71, 4.7, 18.55], [0.03, 3.13, 18.55], [2.73, 1.54, 18.55], [0.11, 6.28, 12.89], [0.02, 9.35, 12.87], [-2.72, 7.91, 12.87], [-4.49, 7.82, 13.6], [-1.75, 6.32, 13.44], [-1.78, 9.44, 13.55], [-1.79, 9.41, 15.43], [-4.5, 7.83, 15.45], [-1.79, 6.27, 15.4], [-3.59, 6.26, 16.04], [-3.6, 9.4, 16.04], [-0.88, 7.83, 16.03], [-0.89, 7.83, 17.93], [-3.6, 6.26, 17.94], [-3.61, 9.41, 17.93], [-5.42, 9.41, 18.55], [-2.69, 7.83, 18.55], [0.01, 6.26, 18.54], [5.47, 6.26, 12.86], [5.48, 9.39, 12.89], [2.72, 7.89, 12.85], [0.95, 7.83, 13.59], [3.63, 6.25, 13.44], [3.71, 9.37, 13.55], [3.67, 9.39, 15.43], [0.94, 7.83, 15.44], [3.64, 6.25, 15.39], [1.84, 6.25, 16.04], [1.86, 9.39, 16.06], [4.57, 7.81, 16.03], [4.55, 7.82, 17.93], [1.83, 6.26, 17.93], [1.84, 9.4, 17.94], [0.02, 9.41, 18.55], [2.75, 7.83, 18.55], [5.45, 6.25, 18.55], [2.26, 2.34, 1.75], [0.9, 4.7, 1.68], [-1.82, 4.71, 1.75], [-0.44, 2.35, 1.75], [3.62, 1.56, 3.94], [2.26, 3.92, 3.96], [-0.46, 3.93, 3.94], [0.9, 1.57, 3.98], [4.96, 0.79, 6.17], [-1.84, 3.14, 6.2], [0.89, 3.15, 6.18], [2.25, 0.78, 6.16], [-1.88, 4.71, 8.43], [-0.48, 2.32, 8.36], [2.22, 2.36, 8.39], [0.89, 4.71, 8.38], [0.54, 2.09, 10.84], [3.46, 1.54, 10.6], [2.4, 3.99, 10.61], [-0.46, 7.04, 1.75], [-1.82, 9.41, 1.68], [-4.54, 9.42, 1.74], [-3.16, 7.05, 1.75], [0.9, 6.28, 3.96], [-0.47, 8.64, 3.94], [-3.18, 8.64, 3.95], [-1.82, 6.28, 3.98], [2.27, 5.51, 6.15], [-4.54, 7.85, 6.2], [-1.82, 7.85, 6.17], [-0.47, 5.48, 6.16], [-4.51, 9.43, 8.4], [-3.2, 7.03, 8.39], [-0.48, 7.08, 8.38], [-1.82, 9.4, 8.39], [-3.09, 8.51, 10.59], [-2.04, 5.77, 10.9], [0.76, 6.29, 10.61], [-0.41, 8.79, 10.58], [4.97, 7.05, 1.75], [3.62, 9.41, 1.68], [0.9, 9.42, 1.75], [2.27, 7.05, 1.75], [6.34, 6.28, 3.93], [4.98, 8.63, 3.94], [2.25, 8.63, 3.95], [3.62, 6.28, 3.97], [7.68, 5.5, 6.15], [0.9, 7.85, 6.19], [3.63, 7.85, 6.17], [4.98, 5.5, 6.18], [0.87, 9.45, 8.38], [2.24, 7.07, 8.39], [4.95, 7.06, 8.41], [3.59, 9.43, 8.38], [2.28, 8.62, 10.58], [3.56, 6.34, 10.57], [5.98, 7.28, 10.79], [-0.4, 4.17, 10.27]]}, "run_times": ["search for forms and paths on the learned potential PET-MAD, 23 runs (107 to 145 atoms): 2 to 1,238 s each on 8 vCPUs (AMD EPYC, Intel Xeon).", "search for forms and paths on the learned potential PET-MAD, 2 runs (143 to 145 atoms): 3,828 to 4,471 s each on 16 vCPUs (AMD EPYC, Intel Xeon).", "force constants on the learned potential PET-MAD, from which DFT's optimiser starts, 14 runs (143 to 145 atoms): 53 to 166 s each on 8 vCPUs (AMD EPYC, Intel Xeon).", "r²SCAN relaxations of forms, paths and saddles in the DFT code, 18 runs (143 to 145 atoms): 13 to 171 s each on one H100.", "r²SCAN single point, with a search for lower electronic states, in the DFT code, 12 runs (108 to 145 atoms): 42 to 63 s each on one H100.", "PBEsol stresses of the perfect crystal, for its lattice, in the DFT code (1 atoms): 5 s on 16 vCPUs (AMD EPYC).", "PBEsol single point, with a search for lower electronic states, in the DFT code, 8 runs (107 to 145 atoms): 20 to 29 s each on one H100.", "RPBE stresses of the perfect crystal, for its lattice, in the DFT code (1 atoms): 5 s on 16 vCPUs (AMD EPYC).", "RPBE single point, with a search for lower electronic states, in the DFT code, 8 runs (107 to 145 atoms): 21 to 29 s each on one H100.", "r²SCAN single point, with a search for lower electronic states, in the DFT code, 2 runs (108 to 144 atoms): 42 to 49 s each on one H200.", "PBEsol single point, with a search for lower electronic states, in the DFT code, 2 runs (108 to 144 atoms): 110 to 323 s each on 16 vCPUs (AMD EPYC).", "RPBE single point, with a search for lower electronic states, in the DFT code, 2 runs (108 to 144 atoms): 113 to 300 s each on 16 vCPUs (AMD EPYC).", "r²SCAN relaxations of forms, paths and saddles in the DFT code, 3 runs (107 to 108 atoms): 422 to 1,919 s each on 8 vCPUs (Intel Xeon).", "r²SCAN single point, with a search for lower electronic states, in the DFT code, 2 runs (107 atoms): 363 to 620 s each on 16 vCPUs (AMD EPYC)."]}